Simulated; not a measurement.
{"reaction": "SiH2I2 + SiH2 → SiH2ISiH2I", "what": "Insertion in the gas: SiH2 inserts into the Si–I bond.", "about": "One reaction of two uncharged molecules in the gas. The first is a precursor for atomic layer or chemical vapour deposition, a fragment of one or the product of its earlier exchanges, and the other a co-reactant, etchant, by-product or radical that it may meet. Such reactions run where doses overlap, and are only analogues of those on a surface. The reaction was listed by rule, so the same pair may react faster in another way, and its molecules may never have been made. Each is taken as a monomer, though some, such as BH3 and many of Al's, dimerise. Formulas show which atoms are joined, and no multiple bonds.", "method": {"program": "PySCF 2.15.1, in Gaussian basis sets with density fitting. Elements beyond Kr have scalar-relativistic core potentials, and lighter ones no relativity.", "search": "The learned potential OrbMol-v2 searched each molecule's shapes, conformers and spins. It sought the path from random guesses with the bonds half made, and by drawing the free molecules together, and followed each saddle down on both sides. Isomers of one complex are taken to interconvert freely.", "structures": "The lowest few forms of each molecule and the lowest path's saddles were relaxed in ωB97X-D3(BJ), in def2-TZVP with def2-SVP on C and H. So were that path's intermediates, and the reactants' complex and the deepest one where the potential binds them by over 34 kJ/mol, in one whole spin. That functional also gave the harmonic vibrations (by finite differences), the dipoles, the Mayer bond orders and the Hirshfeld charges, whose free atoms are spherical, spin-restricted Hartree–Fock ones.", "energies": "Single points on those structures in def2-TZVPD, with no counterpoise correction. ωB97M-V is the main method, and each molecule has the spin that is lowest in it. Open shells are unrestricted, and so is a singlet saddle, pair's complex or molecule with a partly filled d shell, where ωB97X-D3(BJ) finds that lower. Those states were tested for stability only in that functional, from which the others start. The d⁰ molecules of Cr, Ru and Os were tested too, unless a doubt says otherwise, but are taken as open shells only where all four functionals prefer that by 8 kJ/mol or more, since exact exchange favours it. Other singlet molecules are restricted and untested. r²SCAN has no exact exchange, and usually puts barriers too low. Spin–orbit coupling is left out, but for the levels of free O, OH and halogen atoms, which are from separate first-order PBE0 runs in our DFT code.", "CCSD(T)": "On restricted Hartree–Fock orbitals with a frozen core, in def2-TZVPP, plus MP2's change on going to def2-QZVPP. It isn't extrapolated to a complete basis. Transition metals' outer s and p shells, and the d shells of Ga to Br and In to I, are correlated in these valence bases with no counterpoise correction, which overbinds their saddles and complexes (by up to 26 kJ/mol, or 39%, in a few tests in MP2).", "thermal_terms": "Ideal gases at 1 bar, of rigid rotors with unscaled harmonic vibrations, each in one conformer. The entropy of modes under about 100 cm⁻¹ is damped by Grimme's formula. All the methods share these terms.", "rates": "Transition-state theory from the free reactants over each saddle, with Eckart's tunnelling. That is in series with their meeting, as hard spheres 5 Å across, and with the products' parting, by detailed balance with such a meeting (or for a single product, with its falling apart at kT/h). They're forward rates, in the limit of high pressure, with any complex in a steady state. An error of 10 kJ/mol changes one eightfold at 300 °C. The shared entropies' error can be tenfold too, and isn't in the spread."}, "known_errors": ["Against measurements on small molecules, ωB97M-V missed three of our five marks. Its reaction enthalpies are off by 7 kJ/mol on average (8%) in 27 cases with no transition metal, which passed, and by 20 (24%) in 14 with one, which missed. Its 16 rates of abstraction are off threefold on average, which passed. Its 12 other rates are off twentyfold, and their changes between like cases by 106%, which missed. The worst are its only two of transition metals: Ti(NMe2)4 with NH3 is ten million times too slow, for no known reason, and Fe(CO)4 with H2, which changes spin, 20,000 times too fast. Its 20 activation energies are off by 7 kJ/mol (42%), which missed. In that order CCSD(T), which lacks that Ti case, is off by 6%, 16%, elevenfold, eightfold and 21%. Four more cases have no calculated rate. Nearly all the rates are of silanes and germanes, and none is of Mo, W, Ru, Rh or Ir, nor of an exchange between centres, a silylation, an addition to an oxo or a transfer of O.", "In 47 random cases with a rate, most of them small, a separate search from other random starts gave one over ten times higher in 1 (2%), by 300,000 times, and over ten times lower in 2.", "DFT refines only the potential's lowest saddle for a stage, unless that fails. "], "molecules": {"SiH2I2": {"spin": "singlet", "reacting_bonds": ["Si–I 2.41 Å, order 1.18"], "charges_e": ["Si +0.24"], "dipole_D": 0.84, "symmetry_number": 2}, "SiH2": {"spin": "singlet", "dipole_D": 0.27, "symmetry_number": 2}, "SiH2ISiH2I": {"spin": "singlet", "reacting_bonds": ["Si–Si 2.31 Å, order 0.93", "Si–I 2.43 Å, order 1.12"], "charges_e": ["Si +0.19", "Si +0.19"], "dipole_D": 0.0, "symmetry_number": 2}}, "the_parted_bond_in_the_product": "Si–I 3.80 Å, order 0.03", "reaction_enthalpy_at_298_K_kJ_mol": {"ωB97M-V": -226.0, "PW6B95-D3(BJ)": -240.9, "PBE0-D3(BJ)": -255.6, "r²SCAN-D4": -258.1, "CCSD(T)": -232.3, "range": "32.1 kJ/mol, 13% of their mean size", "signs": "agree"}, "of_which_zero_point_kJ_mol": 15.0, "reaction_entropy_at_298_K_J_mol_K": -156.1, "ωB97M-V_reaction_free_energy_at_1_bar_kJ_mol": {"100 °C": -167.1, "200 °C": -150.6, "300 °C": -134.2, "400 °C": -117.7}, "paths": [{"whole_spin": "singlet", "tries": 64, "path": "The lowest found. A lower one may exist.", "stages": [{"no_barrier": "On the potential the free reactants can fall together into the product with no barrier. ωB97X-D3(BJ) single points at 20 places on that approach, from +1 to -272 kJ/mol over those molecules in their lowest spins, show none over 4 kJ/mol, though one between two of them wouldn't show, and that functional and basis tend to bind more than ωB97M-V does."}], "lowest_complexes_found": [{"what": "the reactants' complex", "enthalpy_over_the_free_reactants_at_298_K_kJ_mol": {"ωB97M-V": -70.6, "PW6B95-D3(BJ)": -92.6, "PBE0-D3(BJ)": -101.7, "r²SCAN-D4": -104.6, "range": "34.0 kJ/mol, 37% of their mean size", "signs": "agree"}, "entropy_at_298_K_J_mol_K": -156.8, "parting": ["Si–I 2.43 Å, order 1.14"], "forming": ["Si–Si 2.39 Å, order 0.67", "Si–I 4.02 Å, order 0.04"], "other_bonds_between_the_two": ["Si–H 1.96 Å, order 0.23", "Si–H 1.96 Å, order 0.23", "H–Si 1.54 Å, order 0.68"], "charge_on_the_first_reactants_atoms_e": -0.07}]}], "rates": {"no_saddle": "The methods enter only by the reaction's free energy, so their agreement says nothing of the rate's error.", "°C": [100, 200, 300, 400], "log10_rate_constant_cm3_per_molecule_and_s": {"hard spheres": [-9.4, -9.3, -9.3, -9.2]}, "ωB97M-V_log10_chance_per_collision": [0.0, 0.0, 0.0, 0.0], "ωB97M-V_limited_at_300_°C_by": "the reactants' meeting, so this is only a ceiling, and the need to line up can make the real rate far lower"}, "doubts": ["A single product has to lose its energy in collisions, so at a reactor's low pressure the rate can be far lower, or the product may fall apart in another way."], "run_times": ["search over shapes, conformers and spins, with the learned potential OrbMol-v2, 3 runs (3 to 8 atoms): 13 to 16 s each on 4 vCPUs (AMD EPYC, Intel Xeon).", "ωB97X-D3(BJ) relaxations and vibrations, and single points in four functionals, in PySCF, 2 runs (3 to 5 atoms): 13 to 118 s each on 4 vCPUs (AMD EPYC).", "ωB97X-D3(BJ) relaxations and vibrations, and single points in four functionals, in PySCF (8 atoms): 239 s on 8 vCPUs (AMD EPYC).", "search for a reaction's path, with the learned potential OrbMol-v2 (8 atoms): 128 s on 16 vCPUs (AMD EPYC).", "ωB97X-D3(BJ) single points along a path, in PySCF (8 atoms): 82 s on 8 vCPUs (AMD EPYC).", "ωB97X-D3(BJ) relaxation of a complex, its vibrations, and single points in four functionals, in PySCF (8 atoms): 267 s on 8 vCPUs (AMD EPYC).", "CCSD(T) in a triple-zeta basis, and MP2 in that and a quadruple-zeta one, in PySCF, 2 runs (5 to 8 atoms): 122 to 525 s each on 8 vCPUs (AMD EPYC).", "CCSD(T) in a triple-zeta basis, and MP2 in that and a quadruple-zeta one, in PySCF (3 atoms): 7 s on 4 vCPUs (AMD EPYC)."]}